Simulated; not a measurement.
{"material": "amorphous As₂₅Si₁₆Ga₁₂Te₃₃.₈Se₁₃.₂", "family": "chalcogenide glasses", "design": {"Ge": 0, "As": 25, "Sb": 0, "Si": 16, "Ga": 12, "chalcogens": {"Te": 72, "Se": 28}}, "nominal_atomic_percent": {"As": 25, "Si": 16, "Ga": 12, "Te": 33.84, "Se": 13.16}, "method": "One small cell of this glass, which a learned potential quenched from the melt. r²SCAN-D3 in the DFT code relaxed the atoms without spin, in a cell whose volume the potential had set, and HSE06 was run on the result. A gap lies between a cell's highest filled and lowest empty levels at Γ. The gap without tail states leaves about four orbitals per hundred atoms out of each band. The formation energy is from the elements' crystals, with no correction. The quench is many orders of magnitude faster than any real melt's, and the glass has no hydrogen or pores, so a deposited film may be denser or lighter. This composition may crystallise or unmix when it is really melted. In tests r²SCAN-D3 lowered the potential's resting cells by 20 to 75 meV/atom, so the potential's structures are approximate.", "check_against_measurements": "None of these values has been checked against measurements.", "atoms_in_the_cell": {"As": 20, "Ga": 10, "Se": 11, "Si": 13, "Te": 27}, "shows_crystalline_order": false, "formation_energy_ev_per_atom": -0.1, "r2scan_gap_ev": 0.786, "r2scan_gap_without_tail_states_ev": 1.438, "hse06_gap_ev": 1.187, "hse06_gap_without_tail_states_ev": 1.856, "relaxation": {"converged": true, "steps": 13, "energy_change_ev": -1.393, "largest_force_left_ev_per_angstrom": 0.038}, "structure_from_the_learned_potential": {"cubic_cell_side_angstrom": 13.613, "positions_angstrom": {"As": [[4.152, 0.912, 13.107], [7.086, 4.883, 11.904], [10.259, 5.518, 13.564], [8.101, 0.298, 8.66], [13.068, 8.356, 8.304], [6.365, 3.924, 8.303], [1.003, 12.375, 9.916], [7.016, 2.163, 9.933], [11.24, 9.823, 5.74], [9.266, 3.196, 9.862], [13.48, 4.529, 1.342], [12.857, 8.155, 1.407], [7.099, 1.692, 5.457], [12.133, 7.516, 6.166], [12.234, 2.097, 12.136], [4.11, 3.173, 7.728], [3.486, 4.155, 11.069], [2.865, 9.856, 2.499], [10.021, 3.168, 3.192], [6.095, 6.392, 13.52]], "Ga": [[1.274, 1.045, 9.174], [10.78, 8.784, 9.182], [0.944, 13.015, 5.132], [6.655, 12.298, 3.709], [7.649, 10.297, 6.243], [9.672, 7.692, 12.196], [0.91, 9.663, 4.048], [1.138, 12.896, 12.361], [7.494, 7.784, 8.548], [3.941, 1.435, 3.985]], "Se": [[9.18, 8.667, 2.618], [12.361, 12.85, 4.115], [10.082, 11.524, 0.826], [13.604, 11.515, 0.401], [6.309, 11.097, 1.673], [9.843, 1.794, 7.979], [13.173, 5.925, 11.432], [6.382, 1.089, 3.159], [7.26, 5.376, 1.846], [1.486, 10.845, 6.282], [5.024, 7.167, 3.754]], "Si": [[13.014, 10.441, 7.225], [8.965, 3.972, 1.186], [4.799, 1.494, 6.179], [13.154, 7.904, 12.641], [4.68, 5.043, 4.556], [1.961, 10.391, 0.372], [9.91, 1.754, 11.647], [11.088, 9.787, 1.964], [5.501, 5.154, 10.153], [8.269, 10.139, 1.112], [12.347, 10.599, 3.799], [12.262, 4.399, 12.892], [11.71, 6.098, 1.756]], "Te": [[3.152, 7.275, 1.997], [1.229, 1.551, 6.562], [5.119, 11.096, 5.609], [3.609, 11.785, 12.576], [7.481, 9.07, 12.582], [9.513, 6.514, 9.716], [9.325, 13.039, 10.883], [8.495, 10.283, 8.782], [8.94, 12.094, 4.877], [3.752, 1.541, 10.376], [7.08, 4.287, 5.023], [12.324, 2.329, 2.205], [8.399, 1.782, 0.078], [4.654, 13.022, 7.603], [7.664, 7.717, 5.964], [1.94, 8.554, 12.236], [4.942, 3.853, 13.239], [5.15, 7.578, 9.636], [1.695, 1.55, 13.564], [10.629, 5.581, 3.961], [3.301, 5.418, 6.616], [3.247, 3.705, 2.971], [0.655, 7.165, 4.732], [11.508, 9.604, 11.636], [2.571, 13.102, 3.084], [13.096, 2.833, 9.803], [12.303, 12.299, 8.774]]}}, "structure_relaxed_by_dft": {"cubic_cell_side_angstrom": 13.613, "positions_angstrom": {"As": [[4.089, 0.839, 13.02], [6.96, 4.858, 11.884], [10.32, 5.711, 0.011], [7.776, 0.095, 9.138], [13.221, 8.402, 8.452], [6.499, 3.82, 8.315], [0.962, 12.256, 9.836], [7.089, 2.288, 10.179], [11.337, 9.627, 5.797], [9.487, 2.956, 9.632], [13.456, 4.506, 1.35], [12.89, 8.207, 1.412], [7.195, 1.759, 5.238], [12.4, 7.42, 6.324], [12.291, 2.247, 12.139], [4.264, 2.971, 7.749], [3.398, 4.11, 10.873], [3.012, 9.944, 2.568], [9.77, 3.503, 3.062], [6.0, 6.729, 13.208]], "Ga": [[1.185, 0.957, 9.096], [10.912, 8.746, 9.215], [0.962, 12.999, 5.171], [6.745, 12.223, 3.783], [7.913, 10.225, 6.265], [9.652, 7.616, 12.103], [0.998, 9.656, 4.001], [0.958, 12.897, 12.196], [7.49, 7.804, 8.58], [3.948, 1.367, 3.893]], "Se": [[9.188, 8.592, 2.62], [12.342, 12.827, 4.278], [10.125, 11.491, 0.929], [0.061, 11.588, 0.455], [6.311, 11.042, 1.728], [9.542, 1.201, 7.969], [13.223, 5.988, 11.394], [6.35, 0.932, 3.084], [6.981, 5.72, 1.629], [1.489, 10.832, 6.269], [4.75, 7.236, 3.971]], "Si": [[13.018, 10.413, 7.251], [8.729, 4.308, 1.061], [4.921, 1.453, 6.054], [13.206, 7.946, 12.655], [4.482, 5.033, 4.532], [2.053, 10.536, 0.471], [9.957, 1.798, 11.69], [11.123, 9.778, 2.119], [5.473, 5.097, 10.04], [8.297, 10.145, 1.223], [12.402, 10.592, 3.913], [12.283, 4.516, 12.902], [11.823, 6.153, 1.842]], "Te": [[3.229, 7.338, 1.855], [1.287, 1.553, 6.545], [5.265, 10.932, 5.678], [3.588, 11.862, 12.419], [7.544, 9.057, 12.626], [9.503, 6.45, 9.75], [9.25, 13.026, 11.315], [8.635, 10.227, 8.889], [8.979, 12.208, 5.029], [3.877, 1.542, 10.315], [6.918, 4.35, 4.847], [11.977, 2.453, 2.036], [8.377, 2.004, 0.04], [4.752, 12.988, 7.484], [7.78, 7.634, 6.004], [2.025, 8.569, 12.399], [4.73, 4.091, 13.168], [5.117, 7.552, 9.692], [1.588, 1.603, 13.309], [10.791, 5.654, 4.061], [3.201, 5.112, 6.696], [3.195, 3.681, 2.852], [0.854, 7.167, 4.752], [11.451, 9.56, 11.732], [2.507, 13.076, 3.034], [12.959, 2.764, 9.66], [12.228, 12.33, 8.674]]}}, "run_times": ["a learned potential's quench at 0.5 K/ps in LAMMPS, 4 melts to a run, 4 runs (399 to 401 atoms): 6,532 to 7,281 s each on 4 vCPUs (AMD EPYC).", "a learned potential's quench of 6 small cells in LAMMPS (81 atoms): 276 s on 4 vCPUs (AMD EPYC).", "r²SCAN-D3 relaxation, 6 runs (80 to 82 atoms): 106 to 595 s each on 16 vCPUs (AMD EPYC, Intel Xeon).", "r²SCAN-D3 single point, 6 runs (80 to 82 atoms): 12 to 55 s each on 16 vCPUs (AMD EPYC, Intel Xeon).", "HSE06 single point, 6 runs (80 to 82 atoms): 37 to 63 s each on 16 vCPUs (AMD EPYC, Intel Xeon)."]}